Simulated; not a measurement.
{"series": "Defects between the sites in zinc-blende InP, at the charge 0", "what_changes": "the guest", "about": "These values are gathered from the members' own records, and the series may have further members that aren't given here. A pair of members is compared in the methods that have both. The methods disagree on it if two put it in opposite orders, each by more than any stated margin, and it's otherwise too close to tell if one is within that margin. Signs are counted likewise. A percentage is null where the mean size is within the margin. Agreement between methods doesn't show that they're right.", "quantities": [{"quantity": "the relaxation volume, in Å³", "methods_and_checks": ["Plane-wave PAW DFT, from supercells' stresses, with each method on its own lattice. Against measurements, and as a share of their mean size, HSE06 missed the volumes of 12 dopants in Si, Ge, GaAs and diamond by 20% on average, the pressure shifts of 16 levels in Si, Ge, GaAs and InP by 19%, and the traceless dipoles of 6 defects in Si and diamond by 26%, with every clear sign right. Most of those levels' shifts are largely the band's own. No other host was checked, and so no oxide or nitride."], "members": [{"member": "an interstitial O", "HSE06": 14.3, "DD-r²SCAN": 13.7, "r²SCAN": 13.8}, {"member": "an interstitial P", "HSE06": 23.1, "DD-r²SCAN": 23.4, "r²SCAN": 23.7}], "agreement": {"margin": 0.7, "all methods": {"on_each_member's_sign": {"agree": 2, "disagree": 0}, "on_each_pair's_order": {"agree": 1, "disagree": 0}}, "DD-r²SCAN against HSE06": {"on_each_member's_sign": {"agree": 2, "disagree": 0}, "on_each_pair's_order": {"agree": 1, "disagree": 0}, "mean_difference": -0.15, "mean_absolute_difference_as_percent_of_the_mean_size": 2.4, "mean_absolute_difference_in_changes_between_members_as_percent_of_their_mean_size": 10.2}, "r²SCAN against HSE06": {"on_each_member's_sign": {"agree": 2, "disagree": 0}, "on_each_pair's_order": {"agree": 1, "disagree": 0}, "mean_difference": 0.05, "mean_absolute_difference_as_percent_of_the_mean_size": 2.9, "mean_absolute_difference_in_changes_between_members_as_percent_of_their_mean_size": 12.5}}}]}